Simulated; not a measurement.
{"formula": "La2CuPtO6", "space_group": "P2_1/m", "property": "magnetic ground state among collinear orders", "method": {"name": "r²SCAN", "program": "dft", "known_error": "On insulators without a U in our tests, it told rightly whether a magnet has a net moment or is an antiferromagnet in 124 of 135, missed measured ordered moments by 0.4 μB on average, and gave an order to 9 of 22 that really have none. Its competing phases and elements may have used any of our builds. Put on one zero, their energies agreed within 0.13 meV per atom in nine of ten, but about one magnetic run in fifty ended in another state."}, "notes": ["The moments are spins alone, and a site's is that within a sphere whose radius is about 0.4 of its atom's shortest bond.", "A label such as Cu1 counts that element's sites, in the structure's order.", "The values with spin–orbit coupling rest on a further run, with no atom moved and the spins started along c. All the others leave it out."], "caution": "Some of these results are doubtful; see the notes after them.", "values": {"magnetic_order": "antiferromagnetic", "kind_of_order_is_decided_in_this_method": true, "net_moment_μB_per_formula_unit": 0.0, "site_moments_μB": {"Cu1": [0.52, -0.52], "Cu2": [0.53, -0.53]}, "with_spin_orbit": {"sizes_of_spin_moments_μB": {"Cu": 0.52}}, "without_it_on_the_same_k_points": {"sizes_of_spin_moments_μB": {"Cu": 0.52}}, "list_of_orders": [{"order": "the ground state's order (spins opposed in all of the Cu1–Cu1 pairs at 3.82 Å, all of the Cu2–Cu2 pairs at 3.82 Å, all of the Cu1–Cu2 pairs at 3.83 Å and all of the Cu1–Cu1 pairs at 8.60 Å)", "energy_meV_per_magnetic_atom": -99}, {"order": "spins opposed in all of the Cu1–Cu1 pairs at 3.82 Å, all of the Cu2–Cu2 pairs at 3.82 Å, all of the Cu1–Cu2 pairs at 3.83 Å and none of the Cu1–Cu1 pairs at 8.60 Å", "energy_meV_per_magnetic_atom": -98}, {"order": "spins opposed in all of the Cu1–Cu1 pairs at 3.82 Å, all of the Cu2–Cu2 pairs at 3.82 Å, none of the Cu1–Cu2 pairs at 3.83 Å and all of the Cu1–Cu1 pairs at 8.60 Å", "energy_meV_per_magnetic_atom": -7.8}, {"order": "parallel spins (0.5 μB on only half of the Cu)", "energy_meV_per_magnetic_atom": 0}]}, "structure": {"cell": {"a": 7.653, "b": 7.641, "c": 8.598, "beta": 90.91}, "sites": [["La", "2e", 0.2149, 0.25, 0.2472], ["La", "2e", 0.2297, 0.25, 0.8007], ["La", "2e", 0.7225, 0.25, 0.7863], ["La", "2e", 0.7247, 0.25, 0.2313], ["Cu", "2a", 0, 0, 0], ["Cu", "2b", 0.5, 0, 0], ["Pt", "2c", 0, 0, 0.5], ["Pt", "2d", 0.5, 0, 0.5], ["O", "2e", 0.0805, 0.25, 0.5389], ["O", "2e", 0.4798, 0.25, 0.4194], ["O", "2e", 0.5344, 0.25, 0.0114], ["O", "2e", 0.9621, 0.25, 0.9786], ["O", "4f", 0.0436, 0.5406, 0.7307], ["O", "4f", 0.2484, 0.5387, 0.4251], ["O", "4f", 0.2501, 0.0369, 0.033], ["O", "4f", 0.4524, 0.0438, 0.729]], "relaxed_in": "r²SCAN", "starting_structure": "a guess, made by putting other elements into another crystal's structure, and relaxing or resizing it with learned potentials"}, "ground_state": {"method": "r²SCAN", "program": "dft", "energy_above_hull_meV_per_atom": 0}, "notes_on_the_results": {"notes": ["By their coarse meshes of k-points, the list's energies can be several meV off.", "Spins are opposed in all of the Cu1–Cu1 pairs at 3.82 Å and in all of the Cu2–Cu2 pairs at 3.82 Å. The pairs that O bridges at over 140° are Cu–O–Cu at 3.82 Å (156 to 163°), all opposed.", "This is the lowest state found from 19 collinear starts. The list's distances and energies, per Cu, are from rougher runs with fewer k-points, on the structure relaxed from parallel spins. With the two compared states relaxed and with the full k-points, this state lies 105 meV per Cu below parallel spins. The list leaves out further states, from −7.7 up. In the list, the state at 0 is a metal.", "Without a U, the gap in r²SCAN of a compound with moments on an open d shell can be several times too narrow."]}}